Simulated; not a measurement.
{"formula": "Mg5Al2Sb6", "space_group": "Pbam", "property": "plasma frequency and Fermi velocity", "method": {"name": "r²SCAN+rVV10", "program": "The DFT code and BoltzTraP2 26.3.1", "known_error": "In our tests on 28 metals, its plasma frequencies missed the measured ones by 13% in the median and were mostly too high, most of all in the magnets Fe and FeSn, at 1.7 and 2.6 times the measured."}, "notes": ["BoltzTraP2 interpolated the bands from 2760 irreducible k-points. The sums over the Fermi surface are at 300 K, without spin–orbit coupling. The plasma frequency is Drude's, unscreened. All electrons are taken to have one mean free path λ, which isn't calculated. Correlations that make electrons heavier are left out."], "caution": "Some of these results are doubtful; see the notes after them.", "structure": {"cell": {"a": 11.559, "b": 13.298, "c": 4.333}, "sites": [["Mg", "2a", 0, 0, 0], ["Mg", "4g", 0.1171, 0.2475, 0], ["Mg", "4g", 0.2118, 0.4822, 0], ["Al", "4h", 0.1359, 0.7011, 0.5], ["Sb", "4g", 0.1315, 0.8165, 0], ["Sb", "4h", 0.0619, 0.4072, 0.5], ["Sb", "4h", 0.1644, 0.0971, 0.5]], "relaxed_in": "r²SCAN+rVV10", "starting_structure": "a guess, made by putting other elements into another crystal's structure, and relaxing or resizing it with learned potentials"}, "values": {"plasma_frequency_eV": 0.94, "rms_fermi_velocity_1e5_m_per_s": 3.35, "resistivity_times_mean_free_path_1e-16_ohm_m2": 198, "lowest_plasma_frequency_eV": 0.74, "highest_plasma_frequency_eV": 1.19, "resistivity_times_mean_free_path_along_best_axis_1e-16_ohm_m2": 128, "resistivity_times_mean_free_path_along_worst_axis_1e-16_ohm_m2": 314}, "ground_state": {"method": "r²SCAN+rVV10", "program": "dft", "energy_above_hull_meV_per_atom": 83, "magnetic_order": "none"}, "notes_on_the_results": {"notes": ["The plasma frequency is 1.19 eV along c, 0.83 along a and 0.74 along b, with a root mean square of 0.94. On their own k-mesh, these sums have 0.077 states per eV and atom at the Fermi level.", "The resistivity times λ is 128 × 10⁻¹⁶ Ω m² along c, 241 along a and 314 along b, with a harmonic mean of 198.", "In this method it has few carriers, whose number rests on a slight overlap of the bands, so these figures are only rough."]}, "run_times": {"this_property": ["r²SCAN+rVV10 single point with band energies, 13 runs (26 atoms, 84 k-points): from 40 s (bands at 30 k-points) to 5.0 min (bands at 1,026 k-points) on 16 vCPUs, summing to 30 min.", "BoltzTraP2, band interpolation and Boltzmann transport, 6 runs (26 atoms, 6 bands): from 2 s (30 irreducible k-points) to 57 s (2,760 irreducible k-points) on 4 vCPUs (AMD EPYC), summing to 77 s.", "Together these used 8.2 vCPU-hours."]}}